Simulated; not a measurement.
{"series": "Adsorption of F2 on fluorinated crystalline oxides", "what_changes": "the oxide", "about": "These values are gathered from the members' own records, and the series may have further members that aren't given here. A pair of members is compared in the methods that have both. The methods disagree on it if two put it in opposite orders, each by more than any stated margin, and it's otherwise too close to tell if one is within that margin. Signs are counted likewise. A percentage is null where the mean size is within the margin. Agreement between methods doesn't show that they're right.", "quantities": [{"quantity": "adsorption energy, in eV", "methods_and_checks": ["Plane-wave PAW DFT, with one adsorbate in a periodic slab's cell. A learned potential proposed the poses, r²SCAN+rVV10 relaxed the best, and the other functionals took its lowest structure, which they relaxed again on metals and left as it was elsewhere, so another form may be lower in them. Each value is for the lowest structure found in which the adsorbate stays whole, counted from the clean slab and the free adsorbate, and is negative for binding. A member that reacted in every start, or in effect in its lowest structure, is missing. Reactions weren't searched for and no barrier was calculated, so a member with no remark on a lower product may be only metastable too. Members can also differ in their cell, as each one's coverage shows, and unlike surfaces in their slab's thickness and in how fully they're ended."], "members": [{"member": "fluorinated α-Al₂O₃(0001), with 15.3 bridging F per nm²", "note": "0.7 per nm²; no bond to the surface; its class is unchecked against measurements", "r²SCAN+rVV10": -0.12, "rev-vdW-DF2": -0.07, "RPBE-D3": -0.05, "HSE06-D3": -0.06, "ωB97M-V": -0.1}, {"member": "α-cristobalite SiO₂(101) with 4.9 F per nm²", "note": "0.6 per nm²; no bond to the surface; its class is unchecked against measurements", "r²SCAN+rVV10": -0.19, "rev-vdW-DF2": -0.12, "RPBE-D3": -0.07, "HSE06-D3": -0.07, "ωB97M-V": -0.14}, {"member": "fluorinated anatase TiO₂(101), with 5.2 terminal F and 5.2 bridging F per nm²", "note": "0.9 per nm²; no bond to the surface; the search also met a lower product of a reaction, at -0.24 eV in r²SCAN+rVV10; its class is unchecked against measurements", "r²SCAN+rVV10": -0.16, "rev-vdW-DF2": -0.08, "RPBE-D3": -0.05, "HSE06-D3": -0.07, "ωB97M-V": -0.12}, {"member": "fluorinated wurtzite ZnO(10-10), with 11.9 F per nm²", "note": "0.7 per nm²; no bond to the surface; counted from a metastable form of the clean slab; the search also met a lower product of a reaction, at -3.61 eV in r²SCAN+rVV10; its class is unchecked against measurements", "r²SCAN+rVV10": -0.29, "rev-vdW-DF2": -0.15, "RPBE-D3": -0.05, "HSE06-D3": -0.06, "ωB97M-V": -0.16}, {"member": "fluorinated β-Ga₂O₃(010), with 2.9 terminal F and 8.7 bridging F per nm²", "note": "0.7 per nm²; F partly bonded to the surface's Ga at 2.35 Å; counted from a metastable form of the clean slab; the search also met a lower product of a reaction, at -1.56 eV in r²SCAN+rVV10; its class is unchecked against measurements", "r²SCAN+rVV10": -0.38, "rev-vdW-DF2": -0.26, "RPBE-D3": -0.06, "HSE06-D3": -0.04, "ωB97M-V": -0.15}, {"member": "fluorinated monoclinic ZrO₂(-111), with 18.0 F per nm²", "note": "0.8 per nm²; no bond to the surface; counted from a metastable form of the clean slab; the search also met a lower product of a reaction, at -2.56 eV in r²SCAN+rVV10; its class is unchecked against measurements", "r²SCAN+rVV10": -0.22, "rev-vdW-DF2": -0.12, "RPBE-D3": -0.04, "HSE06-D3": -0.09, "ωB97M-V": -0.18}, {"member": "fluorinated bixbyite In₂O₃(111), with 3.4 bridging F per nm²", "note": "0.6 per nm²; F bonded to the surface's In at 2.31 Å; the search also met a lower product of a reaction, at -3.53 eV in r²SCAN+rVV10; its class is unchecked against measurements", "r²SCAN+rVV10": -0.46, "rev-vdW-DF2": -0.48, "RPBE-D3": -0.31, "HSE06-D3": 0.15, "ωB97M-V": 0.38}, {"member": "fluorinated rutile SnO₂(110), with 4.7 terminal F and 4.7 bridging F per nm²", "note": "0.8 per nm²; no bond to the surface; its class is unchecked against measurements", "r²SCAN+rVV10": -0.19, "rev-vdW-DF2": -0.11, "RPBE-D3": -0.06, "HSE06-D3": -0.09, "ωB97M-V": -0.15}, {"member": "fluorinated monoclinic HfO₂(-111), with 18.3 F per nm²", "note": "0.8 per nm²; no bond to the surface; counted from a metastable form of the clean slab; the search also met a lower product of a reaction, at -3.20 eV in r²SCAN+rVV10; its class is unchecked against measurements", "r²SCAN+rVV10": -0.22, "rev-vdW-DF2": -0.12, "RPBE-D3": -0.05, "HSE06-D3": -0.09, "ωB97M-V": -0.18}], "agreement": {"margin": 0.05, "all methods": {"on_each_member's_sign": {"agree": 2, "disagree": 1, "too_close_to_tell": 6}, "on_each_pair's_order": {"agree": 0, "disagree": 8, "too_close_to_tell": 28}}, "rev-vdW-DF2 against r²SCAN+rVV10": {"on_each_member's_sign": {"agree": 9, "disagree": 0}, "on_each_pair's_order": {"agree": 17, "disagree": 0, "too_close_to_tell": 19}, "mean_difference": 0.08, "mean_absolute_difference_as_percent_of_the_mean_size": 34.1, "mean_absolute_difference_in_changes_between_members_as_percent_of_their_mean_size": 41.3}, "RPBE-D3 against r²SCAN+rVV10": {"on_each_member's_sign": {"agree": 4, "disagree": 0, "too_close_to_tell": 5}, "on_each_pair's_order": {"agree": 8, "disagree": 0, "too_close_to_tell": 28}, "mean_difference": 0.166, "mean_absolute_difference_as_percent_of_the_mean_size": 66.8, "mean_absolute_difference_in_changes_between_members_as_percent_of_their_mean_size": 68.9}, "HSE06-D3 against r²SCAN+rVV10": {"on_each_member's_sign": {"agree": 7, "disagree": 1, "too_close_to_tell": 1}, "on_each_pair's_order": {"agree": 0, "disagree": 8, "too_close_to_tell": 28}, "mean_difference": 0.201, "mean_absolute_difference_as_percent_of_the_mean_size": 81.2, "mean_absolute_difference_in_changes_between_members_as_percent_of_their_mean_size": 143.1}, "ωB97M-V against r²SCAN+rVV10": {"on_each_member's_sign": {"agree": 8, "disagree": 1}, "on_each_pair's_order": {"agree": 5, "disagree": 8, "too_close_to_tell": 23}, "mean_difference": 0.159, "mean_absolute_difference_as_percent_of_the_mean_size": 64.1, "mean_absolute_difference_in_changes_between_members_as_percent_of_their_mean_size": 179.6}}}]}